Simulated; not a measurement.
{"reaction": "HfI4 + SiH(NH2)3 → HfHI3 + SiI(NH2)3", "site": "SiH(NH2)3 stands for a hydride on nitride. The surface is silicon nitride.", "what": "Exchange. It breaks Hf–I and Si–H, and makes Hf–H and Si–I.", "about": "In area-selective deposition, unwanted growth often starts at a few sites or flaws of the surface that should stay bare. This is one first reaction at such a site, of a precursor, a fragment of one, an inhibitor, a co-reactant or a by-product. The second reactant is a small molecule that stands for one site of a surface, and its other groups only cap the bonds that would go on into the solid. It's free in the gas, so it lacks the solid's stiffness, crowding and neighbouring sites, and a cap that bends round and binds can set a value or a trend. Each molecule is taken as a monomer, though some dimerise, as many of Al's do. The entropies and rates are those of two free molecules, so they don't give a chance of sticking to a surface. The reaction was listed by rule, so the same pair may react faster in another way, and its molecules may never have been made. A complex may be held by a cap, and needn't be the lowest. Formulas show which atoms were joined at the start, and no multiple bonds.", "method": {"program": "PySCF 2.15.1, in Gaussian basis sets with density fitting. Elements beyond Kr have scalar-relativistic core potentials, and lighter ones no relativity.", "search": "The learned potential OrbMol-v2 searched each molecule's shapes, conformers and spins. It sought the path from random guesses with the bonds half made, and by drawing the free molecules together, and followed each saddle down on both sides. Isomers of one complex are taken to interconvert freely.", "structures": "The lowest few forms of each molecule and the lowest path's saddles were relaxed in ωB97X-D3(BJ), in def2-TZVP with def2-SVP on C and H. So were that path's intermediates, and the reactants' complex and the deepest one where the potential binds them by over 34 kJ/mol, in one whole spin. That functional also gave the harmonic vibrations (by finite differences), the dipoles, the Mayer bond orders and the Hirshfeld charges, whose free atoms are spherical, spin-restricted Hartree–Fock ones.", "energies": "Single points on those structures in def2-TZVPD, with no counterpoise correction. ωB97M-V is the main method, and each molecule has the spin that is lowest in it. Open shells are unrestricted, and so is a singlet saddle, pair's complex or molecule with a partly filled d shell, where ωB97X-D3(BJ) finds that lower. Those states were tested for stability only in that functional, from which the others start. The d⁰ molecules of Cr, Ru and Os were tested too, unless a doubt says otherwise, but are taken as open shells only where all four functionals prefer that by 8 kJ/mol or more, since exact exchange favours it. Other singlet molecules are restricted and untested. r²SCAN has no exact exchange, and usually puts barriers too low. Spin–orbit coupling is left out, but for the levels of free O, OH and halogen atoms, which are from separate first-order PBE0 runs in our DFT code.", "CCSD(T)": "On restricted Hartree–Fock orbitals with a frozen core, in def2-TZVPP, plus MP2's change on going to def2-QZVPP. It isn't extrapolated to a complete basis. Transition metals' outer s and p shells, and the d shells of Ga to Br and In to I, are correlated in these valence bases with no counterpoise correction, which overbinds their saddles and complexes (by up to 26 kJ/mol, or 39%, in a few tests in MP2).", "thermal_terms": "Ideal gases at 1 bar, of rigid rotors with unscaled harmonic vibrations, each in one conformer. The entropy of modes under about 100 cm⁻¹ is damped by Grimme's formula. All the methods share these terms.", "rates": "Transition-state theory from the free reactants over each saddle, with Eckart's tunnelling. That is in series with their meeting, as hard spheres 5 Å across, and with the products' parting, by detailed balance with such a meeting (or for a single product, with its falling apart at kT/h). They're forward rates, in the limit of high pressure, with any complex in a steady state. An error of 10 kJ/mol changes one eightfold at 300 °C. The shared entropies' error can be tenfold too, and isn't in the spread."}, "known_errors": ["Against measurements on small molecules, ωB97M-V missed three of our five marks. Its reaction enthalpies are off by 7 kJ/mol on average (8%) in 27 cases with no transition metal, which passed, and by 20 (24%) in 14 with one, which missed. Its 16 rates of abstraction are off threefold on average, which passed. Its 12 other rates are off twentyfold, and their changes between like cases by 106%, which missed. The worst are its only two of transition metals: Ti(NMe2)4 with NH3 is ten million times too slow, for no known reason, and Fe(CO)4 with H2, which changes spin, 20,000 times too fast. Its 20 activation energies are off by 7 kJ/mol (42%), which missed. In that order CCSD(T), which lacks that Ti case, is off by 6%, 16%, elevenfold, eightfold and 21%. Four more cases have no calculated rate. Nearly all the rates are of silanes and germanes, and none is of Mo, W, Ru, Rh or Ir, nor of an exchange between centres, a silylation, an addition to an oxo or a transfer of O.", "In 47 random cases with a rate, most of them small, a separate search from other random starts gave one over ten times higher in 1 (2%), by 300,000 times, and over ten times lower in 2.", "DFT refines only the potential's lowest saddle for a stage, unless that fails. ", "No site's model was checked against a measurement on a surface. So a small difference between two sites may be chance."], "molecules": {"HfI4": {"spin": "singlet", "reacting_bonds": ["Hf–I 2.64 Å, order 1.26"], "charges_e": ["Hf +0.39"], "dipole_D": 0.0, "symmetry_number": 12}, "SiH(NH2)3": {"spin": "singlet", "reacting_bonds": ["Si–H 1.49 Å, order 0.95"], "charges_e": ["Si +0.42"], "dipole_D": 1.11, "symmetry_number": 1}, "HfHI3": {"spin": "singlet", "reacting_bonds": ["Hf–H 1.82 Å, order 0.99"], "charges_e": ["Hf +0.46"], "dipole_D": 0.49, "symmetry_number": 3}, "SiI(NH2)3": {"spin": "singlet", "reacting_bonds": ["Si–I 2.45 Å, order 1.03"], "charges_e": ["Si +0.41"], "dipole_D": 2.81, "symmetry_number": 1}}, "reaction_enthalpy_at_298_K_kJ_mol": {"ωB97M-V": 87.4, "PW6B95-D3(BJ)": 99.5, "PBE0-D3(BJ)": 94.3, "r²SCAN-D4": 95.4, "CCSD(T)": 100.9, "range": "13.5 kJ/mol, 14% of their mean size", "signs": "agree"}, "of_which_zero_point_kJ_mol": -4.4, "reaction_entropy_at_298_K_J_mol_K": 23.3, "ωB97M-V_reaction_free_energy_at_1_bar_kJ_mol": {"100 °C": 78.1, "200 °C": 74.8, "300 °C": 71.2, "400 °C": 67.5}, "paths": [{"whole_spin": "singlet", "tries": 112, "path": "The lowest found. A lower one may exist.", "stages": [{"imaginary_mode_cm-1": "77i", "enthalpy_over_the_free_reactants_at_298_K_kJ_mol": {"ωB97M-V": -5.2, "PW6B95-D3(BJ)": -5.8, "PBE0-D3(BJ)": -5.7, "r²SCAN-D4": 14.0, "range": "19.8 kJ/mol, of values near zero", "signs": "differ"}, "of_which_zero_point_kJ_mol": 5.6, "entropy_at_298_K_J_mol_K": -189.5, "parting": ["Hf–I 3.01 Å, order 0.42", "Si–H 2.12 Å, order 0.18"], "forming": ["Hf–H 1.87 Å, order 0.75", "Si–I 2.48 Å, order 0.94"], "other_bonds_between_the_two": ["Hf–Si 3.10 Å, order 0.15", "Hf–N 2.34 Å, order 0.44"], "charge_on_the_first_reactants_atoms_e": -0.16, "structure_Å": "Hf 0.00 0.00 0.00; I -2.24 -1.99 0.28; I -1.83 1.92 -0.41; I 2.18 1.41 0.66; I 0.52 -1.16 -2.41; N -0.41 -1.86 3.54; H -0.79 -2.46 4.25; H -0.39 -0.88 3.79; Si -0.44 -2.38 1.94; H -0.52 -0.27 1.78; N -0.56 -4.08 2.06; H 0.01 -4.61 2.70; H -0.97 -4.65 1.34; N 0.96 -1.90 0.96; H 1.75 -1.57 1.51; H 1.29 -2.60 0.29"}], "lowest_complexes_found": [{"what": "the reactants' complex", "enthalpy_over_the_free_reactants_at_298_K_kJ_mol": {"ωB97M-V": -94.4, "PW6B95-D3(BJ)": -98.5, "PBE0-D3(BJ)": -94.5, "r²SCAN-D4": -78.6, "range": "19.9 kJ/mol, 22% of their mean size", "signs": "agree"}, "entropy_at_298_K_J_mol_K": -176.5, "parting": ["Hf–I 2.75 Å, order 1.01", "Si–H 1.52 Å, order 0.75"], "forming": ["Hf–H 2.25 Å, order 0.22", "Si–I 3.58 Å, order 0.03"], "other_bonds_between_the_two": ["Hf–N 2.34 Å, order 0.46", "Hf–Si 2.99 Å, order 0.22"], "charge_on_the_first_reactants_atoms_e": -0.28}]}], "rates": {"°C": [100, 200, 300, 400], "log10_rate_constant_cm3_per_molecule_and_s": {"ωB97M-V": [-20.7, -17.9, -16.3, -15.7], "PW6B95-D3(BJ)": [-22.4, -19.3, -17.3, -16.0], "PBE0-D3(BJ)": [-21.6, -18.7, -16.8, -15.8], "r²SCAN-D4": [-21.8, -18.9, -17.5, -17.2], "range": [1.7, 1.4, 1.2, 1.5]}, "ωB97M-V_log10_chance_per_collision": [-11.1, -8.4, -6.8, -6.3], "ωB97M-V_limited_at_300_°C_by": "the products' parting, so this is only a ceiling, and the need to line up can make the real rate far lower", "ωB97M-V_tunnelling_factor_at_the_highest_saddle": [1.0, 1.0, 1.0, 1.0]}, "doubts": ["Some of these results are doubtful; see the notes after them."], "notes_on_the_results": {"doubts": ["The highest saddle is also held by another of the model's groups (Hf–N 2.34 Å, order 0.44). Unless that is a neighbouring group of the site itself, a surface may not offer it, so the saddle may lie too low.", "Its highest saddle lies below the free reactants in electronic energy, where transition-state theory overstates the rate. No barrier was sought on the way into the complex before it."]}, "run_times": ["search over shapes, conformers and spins, with the learned potential OrbMol-v2, 4 runs (5 to 11 atoms): 11 to 37 s each on 4 vCPUs (AMD EPYC, Intel Xeon).", "ωB97X-D3(BJ) relaxations and vibrations, and single points in four functionals, in PySCF, 4 runs (5 to 11 atoms): 145 to 632 s each on 8 vCPUs (AMD EPYC).", "search for a reaction's path, with the learned potential OrbMol-v2 (16 atoms): 382 s on 16 vCPUs (AMD EPYC).", "ωB97X-D3(BJ) saddle search and vibrations, and single points in four functionals, in PySCF (16 atoms): 2,700 s on 16 vCPUs (AMD EPYC).", "ωB97X-D3(BJ) relaxation of a complex, its vibrations, and single points in four functionals, in PySCF (16 atoms): 2,589 s on 16 vCPUs (AMD EPYC).", "CCSD(T) in a triple-zeta basis, and MP2 in that and a quadruple-zeta one, in PySCF, 3 runs (5 to 11 atoms): 381 to 1,367 s each on 16 vCPUs (AMD EPYC).", "CCSD(T) in a triple-zeta basis, and MP2 in that and a quadruple-zeta one, in PySCF (11 atoms): 273 s on 8 vCPUs (AMD EPYC)."]}